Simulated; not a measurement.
{"material": "F-43m ZnS(110) on I4/mmm Tb₂O₂Te(101)", "family": "junctions of semiconductors and insulators", "design": {"substrate": "Tb2O2Te", "film": "ZnS", "fit": 1}, "method": "One abrupt interface between two stoichiometric slabs in vacuum, at 0 K, with the film strained to the substrate. Indices are on the axes of each space group's standard setting. Each crystal was relaxed beforehand in r²SCAN+rVV10 in VASP. The learned potential PET-MAD ranked its faces and endings, and with D3 chose the arrangement, and but for magnetic metals and some other magnets set the film's thinning and inner displacements and each slab's far face, which DFT holds as they are. r²SCAN+rVV10 in our DFT code (PAW, 480 eV, dipole correction) relaxed up to 6 Å on each side of the interface, and the same atoms of each slab alone, for up to three pairs of endings. The values are those of the pair with the highest work of separation less the cost of its two cuts, which is the potential's less what the bare slabs gain in DFT. Band edges are those of the unstrained bulk crystals in HSE06, plus any spin–orbit shift from r²SCAN in VASP, lined up by the atoms' potentials in each slab's middle, and followed to the interface along any field there.", "check_against_measurements": {"summary": "The valence offsets were compared with published measurements on 103 pairs, whatever face was measured, and the conduction offsets on 40, many of them derived from measured gaps. They were 0.91 and 0.93 eV off (root mean square). Half of the valence offsets were within 0.38 eV, but 19 missed by over 1 eV, and the worst by 3.9 eV. Sorted afterwards, those with a face that is said to be made neutral by a partly filled plane, or with a warning of a field, did no better than predicting no change, and those with a gap of over 6 eV were about 1.2 eV off. The work and the dipole are unchecked. About a fifth of the library was added after this comparison: most of its magnets, ordered alloys and semimetals, every crystal of over 24 atoms, and those with Pr, Nd or a noble gas.", "properties": {"valence offset": {"bar": "missed, with a mean error in a change of 0.92 eV, against a bar of 0.35 and 1.76 for predicting no change", "least_change_taken_as_resolved": "0.95 eV"}, "conduction offset": {"bar": "missed, with a mean error in a change of 0.70 eV, against a bar of 0.35 and 1.42 for predicting no change", "least_change_taken_as_resolved": "0.95 eV"}}}, "known_limit": "Where our DFT code holds a lanthanide's 4f shell in the core, it uses pslibrary's PAW files with an added f projector. That projector was set by agreement with VASP, so a repeat in VASP isn't wholly independent. Our DFT code often warns that a k-mesh, which is shifted off Γ, lacks the crystal's symmetry. For 107 bulk crystals with that warning, the HSE06 gaps were within 0.1 eV of VASP's. Its effect on the slabs is untested.", "warnings": ["The 4f electrons of Tb are held in the core, as for a trivalent atom, by pslibrary's PAW files with an added f projector that was set by agreement with VASP.", "Nothing tests how far the two crystals would react in time, or whether this interface could be grown. Other faces, endings or oxygen contents can give very different values."], "substrate": {"formula": "Tb2O2Te", "space_group": "I4/mmm", "lattice_lengths_A": [3.917, 3.917, 12.436], "face": "(101)", "cells_in_the_ending": 1, "outer_planes_before_relaxing": "Tb, O at 0.3 Å, Te at 1.3 Å, O at 2.2 Å", "on_the_relaxed_bare_face": "each element's outermost atom lies at a depth of 0.0 Å for Tb, 0.0 Å for O and 1.0 Å for Te", "hse06_gap_eV": 1.76, "r2scan_rvv10_gap_without_spin_orbit_coupling_eV": 1.54, "spin_orbit_coupling_included": true, "bare_ionisation_energy_eV": 3.24, "bare_electron_affinity_eV": 1.47}, "film": {"formula": "ZnS", "space_group": "F-43m", "lattice_lengths_A": [5.37, 5.37, 5.37], "face": "(110)", "cells_in_the_ending": 1, "outer_planes_before_relaxing": "ZnS, ZnS at 1.9 Å", "on_the_relaxed_bare_face": "each element's outermost atom lies at a depth of 0.0 Å for S and 0.6 Å for Zn", "note": "The lattice lengths are the unstrained crystal's, and the bare levels the strained film's.", "hse06_gap_eV": 3.4, "r2scan_rvv10_gap_without_spin_orbit_coupling_eV": 2.7, "spin_orbit_coupling_included": true, "bare_ionisation_energy_eV": 6.78, "bare_electron_affinity_eV": 3.38}, "fit": "5 cells of ZnS(110) on 4 of Tb₂O₂Te(101), with [1-12] along [1-1-1], in 102.1 Å² and 220 atoms; the film is strained by +3.5% and −3.2% in the plane and −0.2% along its normal", "values": {"valence_offset_eV": -1.4, "conduction_offset_eV": 0.24, "work_of_separation_J_per_m2": 0.71, "shortest_distance_across_A": 2.0, "interface_dipole_eV": 2.14, "alignment": "straddling (type I), with the lower conduction edge in Tb₂O₂Te and the higher valence edge in Tb₂O₂Te"}, "standard_errors": {}, "definitions": {"valence_offset_eV": "The film's valence edge less the substrate's.", "conduction_offset_eV": "The film's conduction edge less the substrate's.", "work_of_separation_J_per_m2": "The energy to part the interface into two relaxed slabs, with the film still strained.", "shortest_distance_across_A": "The shortest distance between an atom of the substrate and one of the film.", "interface_dipole_eV": "How far joining raises the film's levels against the substrate's, from where a common vacuum level puts them."}, "search": ["the learned potential PET-MAD, with D3's dispersion, relaxed 32 placings, and has a work of separation of 0.73 J/m² for this one", "Tb₂O₂Te ends, before relaxing and in one cell of its face, in Tb, O at 0.3 Å, Te at 1.3 Å, O at 2.2 Å", "ZnS ends, before relaxing and in one cell of its face, in ZnS, ZnS at 1.9 Å", "the potential has no spin, and was given Y in place of Tb"], "other_endings": [], "bonding": "shortest distance across 2.00 Å (Zn–O, the film's atom first); contacts within 1.17 times their covalent radii and 0.7 Å of both atoms' shortest: Zn–O 2.0 per nm² at 2.00–2.06 Å, Zn–Te 1.0 per nm² at 2.67 Å, S–Tb 3.9 per nm² at 2.68–2.93 Å, Zn–Tb 2.0 per nm² at 3.36–3.45 Å", "structure": {"cell_A": [[1.959, 6.519, 0.0], [-13.71, 6.519, 0.0], [0.0, 0.0, 53.76]], "symbols": "Tb O Te O Tb Tb O Te O Tb Tb O Te O Tb Tb O Te O Tb Tb O Te O Tb Tb O Te O Tb Tb O Te O Tb Tb O Te O Tb Tb O Te O Tb Tb O Te O Tb Tb O Te O Tb Tb O Te O Tb Tb O Te O Tb Tb O Te O Tb Tb O Te O Tb Tb O Te O Tb Tb O Te O Tb Tb O Te O Tb Tb O Te O Tb Tb O Te O Tb Tb O Te O Tb Tb O Te O Tb Tb O Te O Tb Tb O Te O Tb Zn S Zn S Zn S Zn S Zn S Zn S Zn S Zn S Zn S Zn S Zn S Zn S Zn S Zn S Zn S Zn S Zn S Zn S Zn S Zn S Zn S Zn S Zn S Zn S Zn S Zn S Zn S Zn S Zn S Zn S Zn S Zn S Zn S Zn S Zn S Zn S Zn S Zn S Zn S Zn S Zn S Zn S Zn S Zn S Zn S Zn S Zn S Zn S Zn S Zn S", "substrate_atoms": 120, "positions_from_the_learned_potential_A": [[-9.79, 8.09, 6.81], [-7.83, 9.04, 6.82], [-11.75, 5.76, 7.78], [-9.79, 8.8, 8.78], [-7.83, 9.84, 8.97], [-9.79, 7.17, 10.32], [-7.83, 8.26, 10.59], [-9.79, 11.23, 11.51], [-9.79, 7.67, 12.45], [-7.83, 8.72, 12.78], [-9.79, 6.04, 13.99], [-7.83, 7.08, 14.32], [-9.79, 10.05, 15.25], [-9.79, 6.5, 16.18], [-7.83, 7.54, 16.51], [-9.79, 4.86, 17.72], [-11.75, 5.91, 18.05], [-9.79, 8.87, 18.99], [-9.79, 5.32, 19.92], [-11.75, 6.36, 20.25], [-7.83, 10.2, 21.46], [-9.79, 11.25, 21.79], [-9.76, 7.73, 22.66], [-7.8, 10.63, 23.63], [-9.73, 11.72, 23.92], [-7.78, 9.07, 25.22], [-9.7, 10.1, 25.48], [-9.99, 6.6, 26.32], [-7.78, 9.77, 27.85], [-9.82, 10.76, 27.55], [-5.87, 8.09, 6.81], [-3.92, 9.04, 6.82], [-7.84, 5.76, 7.78], [-5.88, 8.8, 8.78], [-5.88, 3.33, 8.97], [-5.88, 7.17, 10.32], [-3.92, 8.26, 10.59], [-7.83, 4.71, 11.51], [-5.88, 7.67, 12.45], [-3.92, 8.72, 12.78], [-5.88, 6.04, 13.99], [-3.92, 7.08, 14.32], [-5.88, 10.05, 15.25], [-5.88, 6.5, 16.18], [-3.92, 7.54, 16.51], [-5.88, 4.86, 17.72], [-7.83, 5.91, 18.05], [-5.88, 8.87, 18.99], [-5.88, 5.32, 19.92], [-7.83, 6.36, 20.25], [-5.88, 3.68, 21.46], [-7.83, 4.73, 21.79], [-5.86, 7.73, 22.71], [-5.91, 4.13, 23.66], [-7.83, 5.25, 23.94], [-3.98, 9.17, 25.35], [-5.93, 10.2, 25.59], [-5.97, 6.67, 26.27], [-5.94, 3.62, 27.74], [-7.91, 4.56, 27.59], [0.0, 1.57, 6.81], [-11.75, 9.04, 6.82], [-0.0, 5.76, 7.78], [0.0, 2.28, 8.78], [-11.75, 9.84, 8.97], [0.0, 0.65, 10.32], [-11.75, 8.26, 10.59], [0.0, 4.71, 11.51], [0.0, 1.15, 12.45], [-11.75, 8.72, 12.78], [-11.75, 12.56, 13.99], [-11.75, 7.08, 14.32], [0.0, 3.53, 15.25], [-11.75, 13.02, 16.18], [-11.75, 7.54, 16.51], [-11.75, 11.38, 17.72], [-0.0, 5.91, 18.05], [0.0, 2.35, 18.99], [-11.75, 11.84, 19.92], [0.0, 6.36, 20.25], [-11.75, 10.2, 21.46], [-0.0, 4.73, 21.79], [0.03, 1.14, 22.87], [-11.72, 10.71, 23.67], [-0.04, 5.21, 23.92], [-11.71, 9.09, 25.23], [0.01, 3.56, 25.37], [-0.2, 0.27, 27.05], [-11.71, 9.8, 27.31], [0.03, 4.24, 27.42], [-1.96, 8.09, 6.81], [-1.96, 2.53, 6.82], [-3.92, 5.76, 7.78], [-3.92, 2.28, 8.78], [-1.96, 3.33, 8.97], [-1.96, 7.17, 10.32], [-1.96, 1.74, 10.59], [-3.92, 4.71, 11.51], [-1.96, 7.67, 12.45], [-1.96, 2.2, 12.78], [-1.96, 6.04, 13.99], [-0.0, 7.08, 14.32], [-3.92, 3.53, 15.25], [-1.96, 6.5, 16.18], [-1.96, 1.02, 16.51], [-1.96, 4.86, 17.72], [-3.92, 5.91, 18.05], [-3.92, 2.35, 18.99], [-1.96, 5.32, 19.92], [-3.92, 6.36, 20.25], [-1.96, 3.68, 21.46], [-3.92, 4.73, 21.79], [-1.94, 7.72, 22.69], [-2.0, 4.16, 23.65], [-3.96, 5.26, 23.93], [-2.03, 2.6, 25.28], [-4.02, 3.68, 25.53], [-2.05, 6.71, 26.35], [-1.98, 3.49, 27.25], [-3.87, 4.48, 27.5], [-1.07, 7.61, 46.37], [-0.89, 0.74, 46.95], [-5.66, 3.43, 45.02], [-3.45, 2.78, 44.91], [-1.16, 7.97, 43.01], [-2.47, 6.02, 43.06], [1.38, 6.03, 41.15], [-3.45, 2.78, 41.15], [-1.16, 7.99, 39.25], [-0.91, 0.82, 39.25], [-5.67, 3.42, 37.36], [-3.45, 2.78, 37.36], [-1.16, 7.99, 35.46], [-2.47, 6.04, 35.46], [-5.7, 3.42, 33.53], [-3.47, 2.81, 33.59], [-3.15, 1.51, 31.71], [-2.58, 6.15, 31.78], [-5.71, 3.03, 29.71], [-3.41, 2.76, 29.77], [0.5, 2.4, 46.37], [-11.08, 8.56, 46.95], [-2.14, 4.73, 45.02], [0.07, 4.08, 44.91], [0.4, 2.76, 43.01], [-0.9, 0.81, 43.06], [-10.76, 7.33, 41.15], [0.07, 4.08, 41.15], [0.4, 2.77, 39.25], [-11.09, 8.64, 39.25], [-2.14, 4.73, 37.36], [0.07, 4.08, 37.36], [0.4, 2.77, 35.46], [-0.91, 0.82, 35.46], [-2.15, 4.74, 33.61], [0.08, 4.13, 33.61], [0.48, 2.78, 31.79], [-0.9, 0.93, 31.65], [-2.07, 4.43, 30.45], [0.14, 4.32, 30.08], [-9.69, 10.22, 46.37], [-7.55, 9.86, 46.95], [1.39, 6.04, 45.02], [-10.11, 11.91, 44.91], [-9.78, 10.58, 43.01], [-11.09, 8.63, 43.06], [-7.24, 8.64, 41.15], [-10.11, 11.9, 41.15], [-9.78, 10.59, 39.25], [-7.57, 9.95, 39.25], [1.38, 6.03, 37.36], [-10.11, 11.9, 37.36], [-9.78, 10.59, 35.46], [-11.09, 8.64, 35.46], [1.39, 6.08, 33.54], [-10.11, 11.91, 33.6], [-9.68, 10.54, 31.8], [-11.03, 8.64, 31.7], [1.47, 6.3, 29.69], [-10.11, 11.92, 30.0], [-8.12, 5.0, 46.37], [-5.99, 4.65, 46.95], [-10.75, 7.34, 45.02], [-8.54, 6.69, 44.91], [-8.22, 5.37, 43.01], [-7.56, 9.93, 43.06], [-5.67, 3.42, 41.15], [-8.55, 6.69, 41.15], [-8.21, 5.38, 39.25], [-6.0, 4.73, 39.25], [-10.76, 7.33, 37.36], [-8.55, 6.69, 37.36], [-8.21, 5.38, 35.46], [-7.57, 9.95, 35.46], [-10.72, 7.31, 33.61], [-8.52, 6.66, 33.53], [-8.16, 5.31, 31.66], [-7.52, 9.87, 31.52], [-10.55, 7.02, 30.2], [-8.44, 6.55, 29.67], [-4.6, 6.31, 46.37], [-2.46, 5.95, 46.95], [-7.23, 8.64, 45.02], [-5.02, 7.99, 44.91], [-4.69, 6.67, 43.01], [-6.0, 4.72, 43.06], [-2.14, 4.73, 41.15], [-5.02, 7.99, 41.15], [-4.69, 6.68, 39.25], [-2.47, 6.04, 39.25], [-7.24, 8.64, 37.36], [-5.02, 7.99, 37.36], [-4.69, 6.68, 35.46], [-6.0, 4.73, 35.46], [-7.24, 8.65, 33.52], [-5.04, 7.98, 33.57], [-4.86, 6.69, 31.63], [-5.99, 4.61, 31.54], [-7.27, 8.58, 29.4], [-5.11, 7.76, 29.63]], "relaxed_positions_A": [[-9.79, 8.09, 6.81], [-7.83, 9.04, 6.82], [-11.75, 5.76, 7.78], [-9.79, 8.8, 8.78], [-7.83, 9.84, 8.97], [-9.79, 7.17, 10.32], [-7.83, 8.26, 10.59], [-9.79, 11.23, 11.51], [-9.79, 7.67, 12.45], [-7.83, 8.72, 12.78], [-9.79, 6.04, 13.99], [-7.83, 7.08, 14.32], [-9.79, 10.05, 15.25], [-9.79, 6.5, 16.18], [-7.83, 7.54, 16.51], [-9.79, 4.86, 17.72], [-11.75, 5.91, 18.05], [-9.79, 8.87, 18.99], [-9.79, 5.32, 19.92], [-11.75, 6.36, 20.25], [-7.83, 10.2, 21.46], [-9.79, 11.25, 21.79], [-9.75, 7.73, 22.66], [-7.8, 10.63, 23.65], [-9.73, 11.73, 23.94], [-7.79, 9.06, 25.25], [-9.7, 10.12, 25.51], [-9.97, 6.6, 26.32], [-7.77, 9.76, 27.92], [-9.81, 10.77, 27.61], [-5.87, 8.09, 6.81], [-3.92, 9.04, 6.82], [-7.84, 5.76, 7.78], [-5.88, 8.8, 8.78], [-5.88, 3.33, 8.97], [-5.88, 7.17, 10.32], [-3.92, 8.26, 10.59], [-7.83, 4.71, 11.51], [-5.88, 7.67, 12.45], [-3.92, 8.72, 12.78], [-5.88, 6.04, 13.99], [-3.92, 7.08, 14.32], [-5.88, 10.05, 15.25], [-5.88, 6.5, 16.18], [-3.92, 7.54, 16.51], [-5.88, 4.86, 17.72], [-7.83, 5.91, 18.05], [-5.88, 8.87, 18.99], [-5.88, 5.32, 19.92], [-7.83, 6.36, 20.25], [-5.88, 3.68, 21.46], [-7.83, 4.73, 21.79], [-5.85, 7.74, 22.71], [-5.91, 4.13, 23.68], [-7.84, 5.26, 23.96], [-3.98, 9.16, 25.39], [-5.93, 10.21, 25.64], [-5.97, 6.67, 26.3], [-5.93, 3.6, 27.78], [-7.91, 4.55, 27.66], [0.0, 1.57, 6.81], [-11.75, 9.04, 6.82], [-0.0, 5.76, 7.78], [0.0, 2.28, 8.78], [-11.75, 9.84, 8.97], [0.0, 0.65, 10.32], [-11.75, 8.26, 10.59], [0.0, 4.71, 11.51], [0.0, 1.15, 12.45], [-11.75, 8.72, 12.78], [-11.75, 12.56, 13.99], [-11.75, 7.08, 14.32], [0.0, 3.53, 15.25], [-11.75, 13.02, 16.18], [-11.75, 7.54, 16.51], [-11.75, 11.38, 17.72], [0.0, 5.91, 18.05], [0.0, 2.35, 18.99], [-11.75, 11.84, 19.92], [0.0, 6.36, 20.25], [-11.75, 10.2, 21.46], [0.0, 4.73, 21.79], [0.03, 1.13, 22.93], [-11.72, 10.72, 23.68], [-0.04, 5.23, 23.93], [-11.71, 9.09, 25.27], [0.02, 3.57, 25.41], [-0.15, 0.32, 27.16], [-11.7, 9.82, 27.34], [0.03, 4.28, 27.46], [-1.96, 8.09, 6.81], [-1.96, 2.53, 6.82], [-3.92, 5.76, 7.78], [-3.92, 2.28, 8.78], [-1.96, 3.33, 8.97], [-1.96, 7.17, 10.32], [-1.96, 1.74, 10.59], [-3.92, 4.71, 11.51], [-1.96, 7.67, 12.45], [-1.96, 2.2, 12.78], [-1.96, 6.04, 13.99], [0.0, 7.08, 14.32], [-3.92, 3.53, 15.25], [-1.96, 6.5, 16.18], [-1.96, 1.02, 16.51], [-1.96, 4.86, 17.72], [-3.92, 5.91, 18.05], [-3.92, 2.35, 18.99], [-1.96, 5.32, 19.92], [-3.92, 6.36, 20.25], [-1.96, 3.68, 21.46], [-3.92, 4.73, 21.79], [-1.93, 7.73, 22.66], [-2.0, 4.17, 23.66], [-3.95, 5.27, 23.95], [-2.02, 2.61, 25.31], [-4.02, 3.69, 25.55], [-2.0, 6.72, 26.36], [-1.98, 3.5, 27.28], [-3.86, 4.5, 27.54], [-1.07, 7.61, 46.44], [-0.89, 0.73, 47.01], [-5.66, 3.42, 45.08], [-3.45, 2.77, 44.98], [-1.16, 7.97, 43.07], [-2.47, 6.02, 43.12], [1.38, 6.02, 41.21], [-3.45, 2.77, 41.21], [-1.16, 7.98, 39.31], [-0.91, 0.82, 39.31], [-5.67, 3.42, 37.42], [-3.45, 2.77, 37.42], [-1.16, 7.98, 35.52], [-2.47, 6.03, 35.52], [-5.71, 3.42, 33.58], [-3.47, 2.8, 33.66], [-3.15, 1.5, 31.76], [-2.58, 6.14, 31.83], [-5.7, 3.01, 29.73], [-3.4, 2.74, 29.82], [0.5, 2.39, 46.44], [-11.08, 8.55, 47.01], [-2.14, 4.73, 45.08], [0.08, 4.08, 44.98], [0.4, 2.75, 43.07], [-0.9, 0.8, 43.12], [-10.76, 7.33, 41.21], [0.07, 4.08, 41.21], [0.4, 2.76, 39.31], [-11.09, 8.64, 39.31], [-2.14, 4.72, 37.42], [0.07, 4.08, 37.42], [0.4, 2.76, 35.52], [-0.91, 0.82, 35.52], [-2.16, 4.73, 33.66], [0.08, 4.12, 33.68], [0.47, 2.78, 31.84], [-0.91, 0.92, 31.73], [-2.08, 4.42, 30.49], [0.13, 4.3, 30.14], [-9.69, 10.21, 46.44], [-7.55, 9.86, 47.01], [1.39, 6.03, 45.08], [-10.11, 11.9, 44.98], [-9.78, 10.58, 43.07], [-11.09, 8.62, 43.12], [-7.23, 8.63, 41.21], [-10.11, 11.9, 41.21], [-9.78, 10.59, 39.31], [-7.57, 9.94, 39.31], [1.38, 6.02, 37.42], [-10.11, 11.9, 37.42], [-9.78, 10.59, 35.52], [-11.09, 8.64, 35.52], [1.39, 6.06, 33.59], [-10.11, 11.91, 33.67], [-9.67, 10.53, 31.85], [-11.04, 8.64, 31.76], [1.45, 6.29, 29.75], [-10.13, 11.91, 30.08], [-8.12, 5.0, 46.44], [-5.99, 4.64, 47.01], [-10.75, 7.34, 45.08], [-8.54, 6.69, 44.98], [-8.21, 5.36, 43.07], [-7.56, 9.93, 43.12], [-5.67, 3.42, 41.21], [-8.54, 6.68, 41.21], [-8.21, 5.37, 39.31], [-6.0, 4.73, 39.31], [-10.76, 7.33, 37.42], [-8.54, 6.68, 37.42], [-8.21, 5.37, 35.52], [-7.57, 9.94, 35.52], [-10.72, 7.3, 33.67], [-8.51, 6.65, 33.59], [-8.17, 5.31, 31.7], [-7.51, 9.86, 31.58], [-10.58, 7.02, 30.23], [-8.46, 6.55, 29.72], [-4.59, 6.3, 46.44], [-2.46, 5.95, 47.01], [-7.23, 8.64, 45.08], [-5.02, 7.99, 44.98], [-4.69, 6.66, 43.07], [-6.0, 4.71, 43.12], [-2.14, 4.72, 41.21], [-5.02, 7.99, 41.21], [-4.69, 6.68, 39.31], [-2.47, 6.03, 39.31], [-7.23, 8.63, 37.42], [-5.02, 7.99, 37.42], [-4.69, 6.68, 35.52], [-6.0, 4.73, 35.52], [-7.23, 8.65, 33.57], [-5.04, 7.97, 33.63], [-4.87, 6.68, 31.68], [-5.99, 4.6, 31.59], [-7.27, 8.56, 29.44], [-5.1, 7.75, 29.69]], "largest_force_eV_per_A": 0.033}, "run_times": ["structure search with the learned potential PET-MAD and D3 (220 atoms): 416 s on 16 vCPUs (Intel Xeon).", "r²SCAN+rVV10 potentials and edges of a bulk crystal in our DFT code, 2 runs (2 to 5 atoms): 4 to 7 s each on 16 vCPUs (AMD EPYC).", "HSE06 band edges of a bulk crystal in our DFT code (5 atoms): 41 s on 16 vCPUs (AMD EPYC).", "HSE06 band edges of a bulk crystal in our DFT code (2 atoms): 9 s on 16 vCPUs (Intel Xeon).", "r²SCAN+rVV10 relaxation of a slab in our DFT code, 3 runs (100 to 220 atoms): 79 to 2,014 s each on 16 vCPUs (AMD EPYC, Intel Xeon).", "r²SCAN+rVV10 single point of a slab in our DFT code, 3 runs (100 to 220 atoms): 54 to 441 s each on 16 vCPUs (AMD EPYC, Intel Xeon)."]}